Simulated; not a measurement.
{"formula": "La4ZrSn3", "space_group": "I4/mcm", "property": "orbital make-up of the electronic states", "method": {"name": "r²SCAN, with Löwdin's projections of the states", "program": "our DFT code", "known_error": "In our tests on 61 crystals, our DFT code and VASP agreed within 0.05 eV on a centre and 1 point on a share nine times in ten, but another choice of orbitals often changes a share by 10 to 60% of itself, and typically moves a centre by 0.1 eV, or by 0.3 for an early metal's d and 0.7 for a metal's p."}, "notes": ["Our DFT code projects the states on free atoms' orbitals, made orthogonal by Löwdin's method, and our own script averages over energy, so counts and shares are approximate.", "A shell's centre is the mean energy of the middle 80% of its filled states, over all its element's atoms, and its marks are the means around their 10% and 90% points. Its count includes its share of the bonds, so a formally empty shell has one too.", "Energies are from the Fermi level, and states are counted down to −12 eV, or −17 for La 5d, Zr 4d, Sn 5s and Sn 5p. A shell may have gaps between its marks, so its centre is a mean and needn't be a level. Weight in a distant band can pull a mark far out, and the centre too.", "Densities of states are of both spins, and are converged to about 5%, except beside narrow peaks and in dips. Those at the Fermi level are averaged over about 0.1 eV, so beside a steep edge they take in its tail.", "The rest of the states lies in shells that aren't named, such as most elements' outer s, or in no orbital, as between the atoms. Most metals' empty p shells aren't projected on, so their neighbours' counts and shares take in part of that weight.", "The d shell of La is wide enough to take in part of the neighbours' states, so its weight in the filled states and at the Fermi level can be too high.", "The f shell of La is empty in the free atom, so its count is mixed in from other states, and its weight in the filled states and at the Fermi level depends much on the projection.", "These states are calculated without spin–orbit coupling, which would split Sn 5p.", "The remaining notes are on the crystal's structure and ground state.", "r²SCAN can give a metal moments that are too large, or that the real one lacks, and can choose the wrong order."], "values": {"filled_shells": {"La 5d": {"electrons_per_atom": 2.2, "centre_eV": -1.68, "lower_mark_eV": -5.3, "upper_mark_eV": -0.3}, "La 4f": {"electrons_per_atom": 0.1, "centre_eV": -1.27, "lower_mark_eV": -3.4, "upper_mark_eV": -0.2}, "Zr 4d": {"electrons_per_atom": 2.9, "centre_eV": -1.48, "lower_mark_eV": -3.8, "upper_mark_eV": -0.3}, "Sn 5s": {"electrons_per_atom": 1.3, "centre_eV": -7.31, "lower_mark_eV": -8.1, "upper_mark_eV": -5.5}, "Sn 5p": {"electrons_per_atom": 2.9, "centre_eV": -2.0, "lower_mark_eV": -3.2, "upper_mark_eV": -1.0}}, "states_at_the_fermi_level_per_eV_per_atom": 0.65, "mean_states_per_eV_per_atom_in_ranges_from_the_fermi_level": {"−1.5 to 0 eV": 0.69, "−0.3 to 0 eV": 0.52, "0 to 0.3 eV": 0.88, "0 to 1.5 eV": 1.22}, "shares_at_the_fermi_level_percent": {"La 5d": 61, "Zr 4d": 17, "Sn 5p": 8, "La 4f": 7, "Sn 5s": 1, "the rest": 7}, "states_at_the_fermi_level_per_eV_per_atom_of_its_element": {"La 5d": 0.8, "La 4f": 0.086, "Zr 4d": 0.9, "Sn 5s": 0.011, "Sn 5p": 0.13}}, "structure": {"cell": {"a": 12.465, "c": 6.228}, "sites": [["La", "16k", 0.09, 0.2257, 0], ["Zr", "4b", 0, 0.5, 0.25], ["Sn", "4a", 0, 0, 0.25], ["Sn", "8h", 0.1485, 0.6485, 0]], "relaxed_in": "r²SCAN", "starting_structure": "a guess, made by putting other elements into another crystal's structure, and relaxing or resizing it with learned potentials"}, "ground_state": {"method": "r²SCAN", "program": "our DFT code", "energy_above_hull_meV_per_atom": 4, "magnetic_order": "ferromagnetic"}, "notes_on_the_results": {"notes": ["Within 1.5 eV of the Fermi level the density of states, per eV and atom and averaged over about 0.1 eV, is highest (2.42) at the upper end of that range. Within 1.5 eV of the Fermi level it is lowest (0.42) at −0.75 eV."]}, "run_times": {"this_property": ["Our DFT code, r²SCAN single point with density of states, with its SCF unconverged (16 atoms, 7×7×7 k-mesh, 12×12×12 k-mesh for the density of states, spin-polarised): 4.6 min on 16 vCPUs (AMD EPYC).", "Our DFT code, r²SCAN single point with density of states (16 atoms, 7×7×7 k-mesh, 12×12×12 k-mesh for the density of states, spin-polarised): 6.0 min on 32 vCPUs (AMD EPYC).", "Together these used 4.5 vCPU-hours."]}}